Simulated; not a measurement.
{"formula": "Y2In3Ge", "space_group": "Pmm2", "property": "plasma frequency and Fermi velocity", "method": {"name": "r²SCAN", "program": "The DFT code and BoltzTraP2 26.3.1", "known_error": "In our tests on 28 metals, its plasma frequencies missed the measured ones by 13% in the median and were mostly too high, most of all in the magnets Fe and FeSn, at 1.7 and 2.6 times the measured."}, "notes": ["BoltzTraP2 interpolated the bands from 612 irreducible k-points. The sums over the Fermi surface are at 300 K, without spin–orbit coupling. The plasma frequency is Drude's, unscreened. All electrons are taken to have one mean free path λ, which isn't calculated. Correlations that make electrons heavier are left out."], "structure": {"cell": {"a": 3.899, "b": 4.717, "c": 8.047}, "sites": [["Y", "1a", 0, 0, 0], ["Y", "1b", 0, 0.5, 0.4613], ["In", "1c", 0.5, 0, 0.3112], ["In", "1c", 0.5, 0, 0.6529], ["In", "1d", 0.5, 0.5, 0.8283], ["Ge", "1d", 0.5, 0.5, 0.1563]], "relaxed_in": "r²SCAN", "starting_structure": "a guess, made by putting other elements into a structure that a learned potential had relaxed, and scaling its cell"}, "values": {"plasma_frequency_eV": 3.94, "rms_fermi_velocity_1e5_m_per_s": 6.13, "resistivity_times_mean_free_path_1e-16_ohm_m2": 20.5, "lowest_plasma_frequency_eV": 3.77, "highest_plasma_frequency_eV": 4.17, "resistivity_times_mean_free_path_along_best_axis_1e-16_ohm_m2": 18.4, "resistivity_times_mean_free_path_along_worst_axis_1e-16_ohm_m2": 21.7}, "ground_state": {"method": "r²SCAN", "program": "dft", "energy_above_hull_meV_per_atom": 195, "magnetic_order": "none"}, "notes_on_the_results": {"notes": ["The plasma frequency is 4.17 eV along b, 3.86 along c and 3.77 along a, with a root mean square of 3.94. On their own k-mesh, these sums have 0.39 states per eV and atom at the Fermi level.", "The resistivity times λ is 18.4 × 10⁻¹⁶ Ω m² along b, 21.7 along a and 21.7 along c, with a harmonic mean of 20.5."]}, "run_times": {"this_property": ["r²SCAN single point with band energies (6 atoms, 320 k-points, bands at 99 k-points): 19 s on 4 vCPUs (AMD EPYC).", "r²SCAN single point with band energies, 4 runs (6 atoms, 320 k-points): from 9 s (bands at 245 k-points) to 17 s (bands at 320 k-points) on 16 vCPUs (AMD EPYC), summing to 55 s.", "BoltzTraP2, band interpolation and Boltzmann transport, 3 runs (6 atoms, 6 bands): from 4 s (99 irreducible k-points) to 8 s (612 irreducible k-points) on 4 vCPUs (AMD EPYC), summing to 18 s.", "Together these used 17 vCPU-minutes."]}}